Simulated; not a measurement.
{"formula": "Hf3NbAl2", "space_group": "P-3m1", "property": "orbital make-up of the electronic states", "method": {"name": "r²SCAN, with Löwdin's projections of the states", "program": "our DFT code", "known_error": "In our tests on 61 crystals, our DFT code and VASP agreed within 0.05 eV on a centre and 1 point on a share nine times in ten, but another choice of orbitals often changes a share by 10 to 60% of itself, and typically moves a centre by 0.1 eV, or by 0.3 for an early metal's d and 0.7 for a metal's p."}, "notes": ["Our DFT code projects the states on free atoms' orbitals, made orthogonal by Löwdin's method, and our own script averages over energy, so counts and shares are approximate.", "A shell's centre is the mean energy of the middle 80% of its filled states, over all its element's atoms, and its marks are the means around their 10% and 90% points. Its count includes its share of the bonds, so a formally empty shell has one too.", "Energies are from the Fermi level, and states are counted down to −17 eV. A shell may have gaps between its marks, so its centre is a mean and needn't be a level. Weight in a distant band can pull a mark far out, and the centre too.", "Densities of states are of both spins, and are converged to about 5%, except beside narrow peaks and in dips. Those at the Fermi level are averaged over about 0.1 eV, so beside a steep edge they take in its tail.", "The rest of the states lies in shells that aren't named, such as most elements' outer s, or in no orbital, as between the atoms. Most metals' empty p shells aren't projected on, so their neighbours' counts and shares take in part of that weight.", "These states are calculated without spin–orbit coupling, which would split Hf 5d."], "caution": "The crystal's structure or ground state is in some doubt; see the notes after the results.", "values": {"filled_shells": {"Hf 5d": {"electrons_per_atom": 3.1, "centre_eV": -1.73, "lower_mark_eV": -4.5, "upper_mark_eV": -0.3}, "Nb 4d": {"electrons_per_atom": 4.3, "centre_eV": -1.39, "lower_mark_eV": -3.8, "upper_mark_eV": -0.3}, "Al 3p": {"electrons_per_atom": 2.4, "centre_eV": -2.31, "lower_mark_eV": -5.0, "upper_mark_eV": -0.7}}, "states_at_the_fermi_level_per_eV_per_atom": 0.82, "mean_states_per_eV_per_atom_in_ranges_from_the_fermi_level": {"−1.5 to 0 eV": 1.02, "−0.3 to 0 eV": 0.9, "0 to 0.3 eV": 0.54, "0 to 1.5 eV": 0.49}, "shares_at_the_fermi_level_percent": {"Hf 5d": 57, "Nb 4d": 26, "Al 3p": 10, "the rest": 7}, "states_at_the_fermi_level_per_eV_per_atom_of_its_element": {"Hf 5d": 0.94, "Nb 4d": 1.25, "Al 3p": 0.25}}, "structure": {"cell": {"a": 4.794, "c": 5.747}, "sites": [["Hf", "1a", 0, 0, 0], ["Hf", "2d", "1/3", "2/3", 0.2817], ["Nb", "1b", 0, 0, 0.5], ["Al", "2d", "1/3", "2/3", 0.7699]], "relaxed_in": "r²SCAN", "starting_structure": "a guess, made by putting other elements into another crystal's structure, and relaxing or resizing it with learned potentials"}, "ground_state": {"method": "r²SCAN", "program": "our DFT code", "energy_above_hull_meV_per_atom": 31, "magnetic_order": "antiferromagnetic", "kind_of_order_is_decided_in_this_method": false}, "notes_on_the_results": {"notes": ["Within 1.5 eV of the Fermi level the density of states, per eV and atom and averaged over about 0.1 eV, is highest (1.36) at −0.85 eV. It stays above half of that from −1.78 to +0.08 eV, which reaches beyond those 1.5 eV. Within 1.5 eV of the Fermi level it is lowest (0.25) at +0.60 eV.", "The remaining notes are on the crystal's structure and ground state.", "The magnetic order is undecided, since the lowest states are too close to rank with confidence. DFT often gives a metal weak moments that the real one lacks, so this one's may not be real."]}, "run_times": {"this_property": ["Our DFT code, r²SCAN single point with density of states (12 atoms, 243 k-points, 1,536-point k-mesh for the density of states, spin-polarised): 43 s on 16 vCPUs (AMD EPYC)."]}}